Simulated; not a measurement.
{"formula": "Ba3Al4O9", "space_group": "P-1", "property": "phonon spectrum", "method": {"name": "harmonic phonons by finite displacements in r²SCAN", "program": "The DFT code for the forces and phonopy 4.13 for the interpolation, with our own scripts for the force constants and sums", "known_error": "In our tests of r²SCAN on insulators without moments, the highest optical frequency at Γ, without any longitudinal shift, was typically 1.3% from the measured one (91 crystals) and the entropy at 298 K 1.2% (62), with nine in ten within about 6 and 4%, but one soft polar mode was 30% too low."}, "notes": ["The force constants are from frozen waves at 8 distinct wavevectors, on a superlattice that is at least 13 Å across.", "The LO–TO splitting is from Born charges and ε∞ found by perturbation theory with r²SCAN.", "The optical frequencies at Γ are without the shift of the longitudinal modes.", "The sums over the modes are given whether or not the crystal survives to each temperature, and leave out anharmonicity and thermal expansion.", "An instability between the calculated wavevectors could be missed, as could a weak one to a uniform strain.", "The Debye temperature is that of a Debye spectrum with the same mean frequency, and can lie far from the usual one, which rests on the sound waves.", "The dispersion's lines are in the reciprocal axes of the conventional cell, and run from Γ up to the wave that doubles the primitive cell. A point with * is interpolated, which is least sure for the lowest branches, and can make a real mode imaginary. At ζ = 0 the longitudinal modes have their shift for that direction. Only the lowest and the highest modes are listed, and … stands for the rest.", "Wavevectors q are in the reciprocal axes of the conventional cell.", "The remaining notes are on the crystal's structure and ground state.", "The gap in r²SCAN is typically 20 to 30% too narrow, by our tests."], "values": {"has_imaginary_modes": false, "highest_frequency_cm-1": 890, "optical_frequencies_at_gamma_cm-1": [55, 60, 65, 66, 78, 80, 81, 84, 88, 94, 96, 99, 106, 116, 117, 120, 127, 132, 132, 143, 148, 176, 178, 181, 188, 203, 205, 208, 213, 226, 226, 230, 235, 238, 249, 251, 265, 283, 283, 299, 302, 307, 311, 317, 319, 326, 346, 348, 355, 371, 373, 382, 389, 400, 404, 414, 426, 434, 448, 458, 482, 525, 534, 534, 541, 568, 578, 593, 604, 619, 628, 632, 646, 666, 674, 695, 697, 748, 753, 761, 765, 767, 775, 792, 793, 795, 814, 820, 829, 849, 852, 855, 869], "highest_longitudinal_frequency_at_gamma_cm-1": 890, "frequencies_at_zone_boundary_cm-1": {"q = (1/2, 0, 0)": [37, 55, 57, 63, 66, 72, 73, 83, 84, 89, 91, 94, 94, 96, 101, 115, 116, 118, 120, 128, 133, 138, 145, 146, 176, 178, 182, 189, 196, 199, 207, 213, 225, 226, 234, 238, 246, 257, 257, 262, 270, 288, 294, 300, 309, 311, 321, 336, 337, 338, 345, 366, 366, 369, 376, 379, 399, 400, 414, 432, 439, 450, 465, 477, 525, 532, 535, 544, 565, 578, 595, 608, 620, 630, 630, 637, 681, 695, 697, 699, 746, 761, 766, 769, 779, 786, 793, 796, 797, 818, 819, 844, 849, 861, 863, 875], "q = (0, 0, 1/2)": [40, 42, 45, 48, 59, 65, 78, 81, 85, 86, 90, 91, 91, 95, 102, 104, 113, 117, 118, 125, 133, 136, 153, 154, 165, 171, 185, 190, 203, 206, 206, 213, 218, 223, 228, 239, 242, 251, 263, 276, 280, 285, 286, 298, 311, 317, 318, 326, 332, 337, 351, 358, 361, 377, 386, 394, 405, 419, 420, 425, 444, 444, 465, 482, 524, 530, 550, 550, 568, 579, 581, 607, 621, 632, 650, 655, 656, 663, 697, 706, 747, 753, 761, 765, 767, 774, 793, 794, 813, 813, 830, 847, 849, 855, 872, 879], "q = (0, 1/2, 0)": [45, 46, 49, 56, 57, 69, 76, 77, 82, 86, 88, 90, 99, 101, 103, 108, 109, 112, 123, 127, 139, 141, 151, 157, 169, 173, 180, 190, 199, 204, 206, 208, 221, 224, 238, 246, 255, 265, 268, 270, 279, 286, 298, 299, 304, 313, 316, 325, 327, 332, 346, 357, 364, 368, 379, 400, 404, 406, 421, 421, 434, 458, 467, 469, 523, 531, 544, 549, 562, 584, 597, 609, 632, 642, 647, 649, 654, 665, 696, 696, 749, 752, 765, 771, 777, 784, 793, 794, 812, 814, 824, 835, 855, 857, 861, 873], "q = (0, 1/2, 1/2)": [46, 47, 60, 61, 71, 72, 75, 81, 81, 83, 88, 88, 94, 96, 104, 106, 108, 117, 118, 127, 138, 143, 151, 169, 171, 172, 184, 186, 196, 198, 211, 214, 219, 232, 235, 237, 250, 256, 269, 270, 274, 292, 297, 301, 308, 312, 323, 324, 331, 331, 346, 347, 359, 370, 382, 386, 397, 404, 428, 430, 443, 457, 466, 472, 529, 536, 545, 551, 567, 582, 585, 603, 622, 639, 652, 653, 662, 664, 696, 700, 748, 751, 761, 770, 779, 784, 786, 793, 814, 814, 832, 839, 843, 853, 864, 880], "q = (1/2, 1/2, 1/2)": [47, 56, 68, 69, 70, 73, 80, 81, 84, 86, 90, 99, 102, 103, 108, 112, 115, 118, 120, 125, 135, 141, 156, 164, 169, 171, 181, 186, 192, 193, 206, 216, 223, 228, 231, 233, 252, 256, 262, 263, 284, 290, 294, 298, 301, 310, 321, 326, 332, 337, 350, 352, 366, 367, 381, 389, 400, 405, 420, 426, 430, 452, 457, 472, 526, 530, 537, 544, 568, 584, 586, 604, 620, 640, 651, 654, 676, 680, 697, 703, 752, 754, 767, 772, 780, 782, 793, 795, 810, 814, 821, 834, 841, 858, 863, 878], "q = (1/2, 1/2, 0)": [51, 57, 63, 63, 71, 77, 77, 79, 87, 89, 94, 94, 98, 104, 111, 113, 114, 120, 122, 124, 134, 135, 149, 155, 168, 172, 180, 182, 197, 201, 201, 209, 224, 226, 235, 240, 246, 264, 269, 271, 283, 287, 292, 301, 302, 304, 311, 332, 338, 343, 348, 355, 360, 367, 385, 392, 396, 399, 420, 424, 439, 444, 461, 462, 524, 529, 539, 540, 565, 574, 599, 610, 626, 640, 645, 649, 675, 681, 697, 702, 748, 751, 772, 776, 779, 790, 794, 797, 811, 817, 821, 835, 840, 850, 866, 870], "q = (1/2, 0, 1/2)": [54, 58, 59, 65, 72, 76, 76, 82, 88, 88, 91, 95, 98, 98, 103, 104, 114, 122, 127, 128, 131, 132, 147, 153, 160, 173, 186, 189, 197, 203, 209, 210, 218, 228, 232, 239, 244, 251, 254, 278, 282, 283, 287, 297, 303, 311, 323, 328, 336, 343, 343, 346, 360, 376, 379, 391, 408, 416, 418, 432, 432, 444, 451, 486, 523, 532, 541, 550, 567, 572, 588, 601, 624, 628, 643, 647, 674, 681, 694, 703, 748, 762, 764, 768, 769, 786, 797, 799, 808, 808, 835, 837, 853, 854, 863, 876]}, "dispersion_cm-1": {"(ζ, 0, 0)": {"ζ = 0": [0, 0, 0, 55, 60, 66, 66, 78, 81, 83, 84, 88, 96, 96, 99, 106, 116, 117, 120, "…", 848, 849, 855, 868, 880], "ζ = 1/4*": [26, 35, 52, 63, 68, 69, 71, 77, 80, 86, 90, 91, 94, 94, 102, "…", 846, 849, 857, 867, 878], "ζ = 1/2": [37, 55, 57, 63, 66, 72, 73, 83, 84, 89, 91, 94, 94, 96, 101, "…", 844, 849, 861, 863, 875]}, "(0, ζ, 0)": {"ζ = 0": [0, 0, 0, 55, 60, 66, 66, 79, 80, 81, 84, 89, 95, 96, 99, 106, 116, "…", 849, 851, 855, 859, 877], "ζ = 1/4*": [25, 29, 53, 58, 60, 66, 71, 74, 81, 83, 84, 89, 95, 98, 101, "…", 842, 853, 858, 859, 875], "ζ = 1/2": [45, 46, 49, 56, 57, 69, 76, 77, 82, 86, 88, 90, 99, 101, 103, "…", 835, 855, 857, 861, 873]}, "(0, 0, ζ)": {"ζ = 0": [0, 0, 0, 55, 60, 66, 66, 78, 81, 81, 84, 90, 96, 99, 100, 106, 116, 117, "…", 848, 849, 855, 868, 882], "ζ = 1/4*": [24, 24, 48, 53, 59, 62, 65, 78, 81, 86, 88, 91, 94, 99, 101, "…", 848, 849, 855, 870, 881], "ζ = 1/2": [40, 42, 45, 48, 59, 65, 78, 81, 85, 86, 90, 91, 91, 95, 102, "…", 847, 849, 855, 872, 879]}}, "density_of_states": {"bin_width_cm-1": 50, "percent_of_modes": [1, 13, 10, 7, 8, 7, 8, 6, 5, 3, 4, 3, 5, 4, 2, 7, 5, 3]}, "mean_frequency_cm-1": 388, "mean_frequency_by_element_cm-1": {"Ba": 101, "Al": 480, "O": 443}, "debye_temperature_of_the_mean_frequency_K": 745, "widest_gap_cm-1": 35, "branch_groups": [{"branches": 64, "range_cm-1": [0, 488], "kinetic_energy_percent": {"O": 53, "Ba": 28, "Al": 19}}, {"branches": 16, "range_cm-1": [522, 711], "kinetic_energy_percent": {"O": 56, "Al": 44}}, {"branches": 16, "range_cm-1": [746, 890], "kinetic_energy_percent": {"O": 70, "Al": 30}}], "zero_point_energy_meV_per_atom": 72.2, "vibrational_free_energy_meV_per_atom": {"50 K": 72, "100 K": 70, "200 K": 59, "298 K": 42, "600 K": -47, "1000 K": -219}, "vibrational_entropy_J_per_K_mol_atoms": {"50 K": 2.1, "100 K": 6.2, "200 K": 14.0, "298 K": 20.5, "600 K": 35.0, "1000 K": 47.0}, "isochoric_heat_capacity_J_per_K_mol_atoms": {"50 K": 3.9, "100 K": 8.3, "200 K": 14.4, "298 K": 18.2, "600 K": 22.7, "1000 K": 24.1}, "isochoric_specific_heat_at_298_K_J_per_g_K": 0.438, "mean_on_site_force_constant_N_per_m": {"Ba": 106, "Al": 454, "O": 239}, "rms_displacement_along_one_axis_at_298_K_Å": {"Ba": 0.093, "Al": 0.078, "O": 0.101}, "rms_displacement_along_one_axis_at_0_K_Å": {"Ba": 0.038, "Al": 0.045, "O": 0.06}, "rms_displacement_by_axis_at_298_K_Å": {"Ba": {"a": 0.091, "b": 0.094, "c": 0.095}, "Al": {"a": 0.08, "b": 0.076, "c": 0.078}, "O": {"a": 0.101, "b": 0.1, "c": 0.104}}}, "structure": {"cell": {"a": 6.934, "b": 8.154, "c": 9.764, "alpha": 85.05, "beta": 73.61, "gamma": 73.7}, "sites": [["Ba", "2i", 0.0485, 0.0545, 0.1945], ["Ba", "2i", 0.1764, 0.5607, 0.1523], ["Ba", "2i", 0.3032, 0.2176, 0.4627], ["Al", "2i", 0.2607, 0.7221, 0.433], ["Al", "2i", 0.3338, 0.5581, 0.7323], ["Al", "2i", 0.414, 0.1848, 0.8057], ["Al", "2i", 0.4339, 0.8225, 0.9112], ["O", "2i", 0.0386, 0.7902, 0.371], ["O", "2i", 0.2044, 0.6995, 0.6196], ["O", "2i", 0.2317, 0.382, 0.7913], ["O", "2i", 0.2809, 0.0292, 0.8796], ["O", "2i", 0.2953, 0.6813, 0.8825], ["O", "2i", 0.3101, 0.2308, 0.1939], ["O", "2i", 0.3985, 0.5183, 0.3546], ["O", "2i", 0.4162, 0.7982, 0.0947], ["O", "2i", 0.4236, 0.8656, 0.3731]], "relaxed_in": "r²SCAN", "starting_structure": "a guess, made by putting other elements into another crystal's structure, and relaxing or resizing it with learned potentials"}, "ground_state": {"method": "r²SCAN", "program": "dft", "energy_above_hull_meV_per_atom": 0, "magnetic_order": "none"}, "notes_on_the_results": {"notes": ["The zone's boundary is listed only where a wave doubles the cell. The softest mode there has 67% of its kinetic energy on Ba, 20% on O and 13% on Al. Ba moves furthest."]}, "run_times": {"this_property": ["r²SCAN single point, 433 runs: from 9 s (32 atoms, 32 k-points) to 58 s (64 atoms, 16 k-points) on 16 vCPUs, summing to 3.2 h.", "r²SCAN DFPT permittivity and Born charges with their ground state (32 atoms, 24 k-points, further k-points of its own for the field's response): 42 s on 16 vCPUs (AMD EPYC).", "phonopy, phonon spectrum and thermal properties from given force constants (32 atoms): 13 s on 4 vCPUs (AMD EPYC).", "phonopy, phonon density of states from given force constants (32 atoms): 5 s on 4 vCPUs (AMD EPYC).", "phonopy, phonon dispersion from given force constants (32 atoms): 3 s on 4 vCPUs (Intel Xeon).", "Together these used 51 vCPU-hours."]}}